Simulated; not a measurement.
{"material": "Fm-3m MgO(100) on F-43m ErAuSn(100)", "family": "junctions of semiconductors and insulators", "design": {"substrate": "ErAuSn", "film": "MgO", "fit": 1}, "method": "One abrupt interface between two stoichiometric slabs in vacuum, at 0 K, with the film strained to the substrate. Indices are on the axes of each space group's standard setting. Each crystal was relaxed beforehand in r²SCAN+rVV10 in VASP. The learned potential PET-MAD ranked its faces and endings, and with D3 chose the arrangement, and but for magnetic metals and some other magnets set the film's thinning and inner displacements and each slab's far face, which DFT holds as they are. r²SCAN+rVV10 in our DFT code (PAW, 480 eV, dipole correction) relaxed up to 6 Å on each side of the interface, and the same atoms of each slab alone, for up to three pairs of endings. The values are those of the pair with the highest work of separation less the cost of its two cuts, which is the potential's less what the bare slabs gain in DFT. Band edges are those of the unstrained bulk crystals in HSE06, plus any spin–orbit shift from r²SCAN in VASP, lined up by the atoms' potentials in each slab's middle, and followed to the interface along any field there.", "check_against_measurements": {"summary": "The valence offsets were compared with published measurements on 103 pairs, whatever face was measured, and the conduction offsets on 40, many of them derived from measured gaps. They were 0.91 and 0.93 eV off (root mean square). Half of the valence offsets were within 0.38 eV, but 19 missed by over 1 eV, and the worst by 3.9 eV. Sorted afterwards, those with a face that is said to be made neutral by a partly filled plane, or with a warning of a field, did no better than predicting no change, and those with a gap of over 6 eV were about 1.2 eV off. The work and the dipole are unchecked. About a fifth of the library was added after this comparison: most of its magnets, ordered alloys and semimetals, every crystal of over 24 atoms, and those with Pr, Nd or a noble gas.", "properties": {"valence offset": {"bar": "missed, with a mean error in a change of 0.92 eV, against a bar of 0.35 and 1.76 for predicting no change", "least_change_taken_as_resolved": "0.95 eV"}, "conduction offset": {"bar": "missed, with a mean error in a change of 0.70 eV, against a bar of 0.35 and 1.42 for predicting no change", "least_change_taken_as_resolved": "0.95 eV"}}}, "known_limit": "Where our DFT code holds a lanthanide's 4f shell in the core, it uses pslibrary's PAW files with an added f projector. That projector was set by agreement with VASP, so a repeat in VASP isn't wholly independent. Our DFT code often warns that a k-mesh, which is shifted off Γ, lacks the crystal's symmetry. For 107 bulk crystals with that warning, the HSE06 gaps were within 0.1 eV of VASP's. Its effect on the slabs is untested.", "warnings": ["The 4f electrons of Er are held in the core, as for a trivalent atom, by pslibrary's PAW files with an added f projector that was set by agreement with VASP.", "Nothing tests how far the two crystals would react in time, or whether this interface could be grown. Other faces, endings or oxygen contents can give very different values."], "caution": "Some of these results are doubtful; see the notes after them.", "substrate": {"formula": "ErAuSn", "space_group": "F-43m", "lattice_lengths_A": [6.618, 6.618, 6.618], "face": "(100)", "cells_in_the_ending": 2, "outer_planes_before_relaxing": "Au, Er₂Sn₂ at 1.7 Å", "on_the_relaxed_bare_face": "each element's outermost atom lies at a depth of 0.0 Å for Au, 1.1 Å for Sn and 1.2 Å for Er", "hse06_gap_eV": 0.03, "r2scan_rvv10_gap_without_spin_orbit_coupling_eV": 0.1, "spin_orbit_coupling_included": true, "bare_ionisation_energy_eV": 3.81, "bare_electron_affinity_eV": 3.78}, "film": {"formula": "MgO", "space_group": "Fm-3m", "lattice_lengths_A": [4.185, 4.185, 4.185], "face": "(100)", "cells_in_the_ending": 1, "outer_planes_before_relaxing": "MgO, MgO at 2.1 Å", "on_the_relaxed_bare_face": "each element's outermost atom lies at a depth of 0.0 Å for O and 0.0 Å for Mg", "note": "The lattice lengths are the unstrained crystal's, and the bare levels the strained film's.", "hse06_gap_eV": 6.69, "r2scan_rvv10_gap_without_spin_orbit_coupling_eV": 5.78, "spin_orbit_coupling_included": false, "bare_ionisation_energy_eV": 6.3, "bare_electron_affinity_eV": -0.4}, "fit": "5 cells of MgO(100) on 2 of ErAuSn(100), with [031] along [001], in 43.8 Å² and 132 atoms; the film is strained by +0.0% and +0.0% in the plane and +0.2% along its normal", "values": {"valence_offset_eV": -3.45, "conduction_offset_eV": 3.22, "work_of_separation_J_per_m2": 0.59, "shortest_distance_across_A": 2.41, "interface_dipole_eV": -0.96, "alignment": "straddling (type I), with the lower conduction edge in ErAuSn and the higher valence edge in ErAuSn"}, "standard_errors": {}, "definitions": {"valence_offset_eV": "The film's valence edge less the substrate's.", "conduction_offset_eV": "The film's conduction edge less the substrate's.", "work_of_separation_J_per_m2": "The energy to part the interface into two relaxed slabs, with the film still strained.", "shortest_distance_across_A": "The shortest distance between an atom of the substrate and one of the film.", "interface_dipole_eV": "How far joining raises the film's levels against the substrate's, from where a common vacuum level puts them."}, "search": ["the learned potential PET-MAD, with D3's dispersion, relaxed 32 placings, and has a work of separation of 0.70 J/m² for this one", "ErAuSn(100) is made neutral by a partly filled outer plane, and ends, before relaxing and in 2 cells of its face, in Au, Er₂Sn₂ at 1.7 Å", "MgO ends, before relaxing and in one cell of its face, in MgO, MgO at 2.1 Å", "the potential has no spin, and was given Y in place of Er"], "other_endings": [], "bonding": "shortest distance across 2.41 Å (O–Au, the film's atom first); contacts within 1.17 times their covalent radii and 0.7 Å of both atoms' shortest: Mg–Au 4.6 per nm² at 3.05–3.09 Å", "structure": {"cell_A": [[4.679, 4.679, 0.0], [-4.679, 4.679, 0.0], [0.0, 0.0, 56.0]], "symbols": "Au Er Sn Er Sn Au Au Er Sn Er Sn Au Au Er Sn Er Sn Au Au Er Sn Er Sn Au Au Er Sn Er Sn Au Au Er Sn Er Sn Au Au Er Sn Er Sn Au Mg O Mg O Mg O Mg O Mg O Mg O Mg O Mg O Mg O Mg O Mg O Mg O Mg O Mg O Mg O Mg O Mg O Mg O Mg O Mg O Mg O Mg O Mg O Mg O Mg O Mg O Mg O Mg O Mg O Mg O Mg O Mg O Mg O Mg O Mg O Mg O Mg O Mg O Mg O Mg O Mg O Mg O Mg O Mg O Mg O", "substrate_atoms": 42, "positions_from_the_learned_potential_A": [[-2.34, 4.68, 7.17], [4.47, 4.68, 8.48], [2.33, 6.94, 8.39], [0.2, 4.68, 8.49], [2.34, 2.42, 8.39], [-0.0, 7.02, 10.14], [-0.0, 2.34, 10.14], [-2.34, 7.02, 11.82], [0.01, 4.68, 11.83], [-2.34, 2.34, 11.82], [4.67, 4.68, 11.83], [-2.34, 4.68, 13.51], [2.34, 4.68, 13.51], [0.0, 0.0, 15.17], [-2.34, 2.34, 15.17], [0.0, 4.68, 15.17], [2.34, 2.34, 15.17], [0.0, 7.02, 16.82], [0.0, 2.34, 16.82], [-2.34, 7.02, 18.48], [0.0, 4.68, 18.48], [-2.34, 2.34, 18.48], [0.0, 0.0, 18.48], [-2.34, 4.68, 20.13], [2.34, 4.68, 20.13], [0.0, 0.0, 21.79], [-2.34, 2.34, 21.79], [-0.0, 4.68, 21.79], [2.34, 2.34, 21.79], [0.0, 7.02, 23.44], [0.0, 2.34, 23.44], [-2.34, 7.02, 25.13], [-0.0, 4.69, 25.13], [-2.34, 2.35, 25.13], [0.0, 9.35, 25.13], [-2.32, 4.7, 26.83], [2.33, 4.67, 26.8], [-0.03, 9.13, 28.44], [2.27, 7.03, 28.49], [0.03, 4.93, 28.5], [-2.3, 7.01, 28.56], [-0.04, 2.32, 29.73], [-4.04, 5.27, 48.81], [-3.1, 3.4, 48.83], [-3.1, 3.4, 46.72], [-4.04, 5.27, 46.71], [2.51, 6.21, 44.63], [-3.1, 3.4, 44.61], [-3.1, 3.4, 42.53], [-1.23, 4.33, 42.53], [-4.04, 5.27, 40.43], [-3.1, 3.4, 40.43], [-3.1, 3.4, 38.34], [-0.29, 7.14, 38.34], [-4.04, 5.27, 36.24], [-3.1, 3.4, 36.26], [-3.11, 3.39, 34.14], [-4.04, 5.27, 34.18], [-4.02, 5.26, 32.09], [-3.12, 3.41, 32.06], [-1.23, 4.34, 48.81], [-0.3, 2.46, 48.83], [-0.3, 2.46, 46.72], [-1.23, 4.34, 46.71], [-4.04, 5.27, 44.63], [-0.3, 2.46, 44.61], [-0.29, 2.46, 42.53], [1.58, 3.4, 42.53], [-1.23, 4.33, 40.43], [-0.29, 2.46, 40.43], [-0.29, 2.46, 38.34], [2.51, 6.21, 38.34], [-1.23, 4.34, 36.23], [-0.3, 2.46, 36.26], [-0.3, 2.46, 34.17], [-1.23, 4.33, 34.17], [-1.26, 4.34, 32.07], [-0.3, 2.47, 32.14], [-0.3, 7.14, 48.81], [0.64, 5.27, 48.83], [0.64, 5.27, 46.72], [-0.3, 7.14, 46.71], [1.58, 3.4, 44.63], [0.64, 5.27, 44.61], [0.64, 5.27, 42.53], [2.51, 6.21, 42.53], [-0.29, 7.14, 40.43], [0.64, 5.27, 40.43], [0.64, 5.27, 38.34], [-1.23, 4.33, 38.34], [-0.29, 7.14, 36.23], [0.64, 5.27, 36.25], [0.64, 5.27, 34.12], [-0.29, 7.14, 34.15], [-0.3, 7.14, 31.98], [0.62, 5.26, 31.96], [2.51, 6.21, 48.81], [3.45, 4.34, 48.83], [3.45, 4.34, 46.72], [2.51, 6.21, 46.71], [-0.3, 7.14, 44.63], [3.45, 4.33, 44.61], [3.45, 4.33, 42.53], [-4.04, 5.27, 42.53], [2.51, 6.21, 40.43], [3.45, 4.33, 40.43], [3.45, 4.33, 38.34], [1.58, 3.4, 38.34], [2.51, 6.2, 36.23], [3.45, 4.33, 36.25], [3.44, 4.34, 34.13], [2.5, 6.2, 34.15], [2.49, 6.21, 31.94], [3.46, 4.35, 32.01], [1.58, 3.4, 48.81], [-2.17, 6.21, 48.83], [-2.17, 6.21, 46.72], [1.57, 3.4, 46.71], [-1.23, 4.33, 44.63], [-2.17, 6.21, 44.61], [-2.17, 6.21, 42.53], [-0.29, 7.14, 42.53], [1.58, 3.4, 40.43], [-2.17, 6.21, 40.43], [-2.17, 6.21, 38.34], [-4.04, 5.27, 38.34], [1.58, 3.4, 36.23], [-2.17, 6.21, 36.26], [-2.16, 6.22, 34.15], [1.58, 3.41, 34.15], [1.61, 3.39, 31.99], [-2.16, 6.2, 32.12]], "relaxed_positions_A": [[-2.34, 4.68, 7.17], [4.47, 4.68, 8.48], [2.33, 6.94, 8.39], [0.2, 4.68, 8.49], [2.34, 2.42, 8.39], [-0.0, 7.02, 10.14], [-0.0, 2.34, 10.14], [-2.34, 7.02, 11.82], [0.01, 4.68, 11.83], [-2.34, 2.34, 11.82], [4.67, 4.68, 11.83], [-2.34, 4.68, 13.51], [2.34, 4.68, 13.51], [0.0, 0.0, 15.17], [-2.34, 2.34, 15.17], [0.0, 4.68, 15.17], [2.34, 2.34, 15.17], [0.0, 7.02, 16.82], [0.0, 2.34, 16.82], [-2.34, 7.02, 18.48], [0.0, 4.68, 18.48], [-2.34, 2.34, 18.48], [0.0, 0.0, 18.48], [-2.34, 4.68, 20.13], [2.34, 4.68, 20.13], [0.0, 0.0, 21.79], [-2.34, 2.34, 21.79], [0.0, 4.68, 21.79], [2.34, 2.34, 21.79], [0.0, 7.02, 23.44], [0.0, 2.34, 23.44], [-2.34, 7.02, 25.1], [-0.01, 4.69, 25.1], [-2.34, 2.35, 25.1], [-0.0, 9.36, 25.09], [-2.34, 4.71, 26.75], [2.32, 4.68, 26.72], [-0.04, 9.17, 28.37], [2.23, 7.05, 28.42], [0.03, 4.92, 28.42], [-2.28, 7.02, 28.49], [-0.05, 2.35, 29.63], [-4.03, 5.26, 48.77], [-3.09, 3.38, 48.79], [-3.09, 3.38, 46.68], [-4.03, 5.26, 46.66], [2.52, 6.19, 44.59], [-3.09, 3.38, 44.57], [-3.09, 3.38, 42.49], [-1.22, 4.32, 42.49], [-4.03, 5.25, 40.39], [-3.09, 3.38, 40.39], [-3.09, 3.38, 38.29], [-0.28, 7.13, 38.29], [-4.03, 5.25, 36.19], [-3.09, 3.38, 36.19], [-3.09, 3.37, 34.09], [-4.03, 5.25, 34.11], [-4.0, 5.24, 32.04], [-3.09, 3.39, 32.0], [-1.22, 4.32, 48.77], [-0.28, 2.45, 48.79], [-0.28, 2.45, 46.68], [-1.22, 4.32, 46.66], [-4.03, 5.25, 44.59], [-0.28, 2.45, 44.57], [-0.28, 2.45, 42.49], [1.59, 3.38, 42.49], [-1.22, 4.32, 40.39], [-0.28, 2.45, 40.39], [-0.28, 2.45, 38.29], [2.53, 6.19, 38.29], [-1.22, 4.32, 36.19], [-0.28, 2.45, 36.19], [-0.28, 2.45, 34.11], [-1.21, 4.31, 34.1], [-1.25, 4.32, 32.02], [-0.28, 2.45, 32.03], [-0.28, 7.13, 48.77], [0.65, 5.26, 48.79], [0.65, 5.26, 46.68], [-0.28, 7.13, 46.66], [1.59, 3.38, 44.59], [0.65, 5.25, 44.57], [0.65, 5.25, 42.49], [2.53, 6.19, 42.49], [-0.28, 7.13, 40.39], [0.65, 5.25, 40.39], [0.65, 5.25, 38.29], [-1.22, 4.32, 38.29], [-0.28, 7.13, 36.19], [0.65, 5.25, 36.19], [0.66, 5.25, 34.08], [-0.28, 7.12, 34.08], [-0.29, 7.12, 31.95], [0.63, 5.23, 31.87], [2.52, 6.19, 48.77], [3.46, 4.32, 48.79], [3.46, 4.32, 46.68], [2.52, 6.19, 46.66], [-0.28, 7.13, 44.59], [3.46, 4.32, 44.57], [3.46, 4.32, 42.49], [-4.03, 5.25, 42.49], [2.53, 6.19, 40.39], [3.46, 4.32, 40.39], [3.46, 4.32, 38.29], [1.59, 3.38, 38.29], [2.52, 6.19, 36.19], [3.46, 4.32, 36.19], [3.46, 4.32, 34.08], [2.52, 6.18, 34.07], [2.51, 6.19, 31.92], [3.49, 4.33, 31.92], [1.59, 3.38, 48.77], [-2.16, 6.19, 48.79], [-2.16, 6.19, 46.68], [1.59, 3.38, 46.66], [-1.22, 4.32, 44.59], [-2.16, 6.19, 44.57], [-2.15, 6.19, 42.49], [-0.28, 7.13, 42.49], [1.59, 3.38, 40.39], [-2.15, 6.19, 40.39], [-2.15, 6.19, 38.29], [-4.03, 5.25, 38.29], [1.59, 3.39, 36.19], [-2.15, 6.19, 36.19], [-2.15, 6.2, 34.1], [1.59, 3.39, 34.08], [1.63, 3.37, 31.95], [-2.15, 6.18, 32.03]], "largest_force_eV_per_A": 0.019}, "notes_on_the_results": {"warnings": ["Alone, the slab of ErAuSn has states deep in its gap, as a face that isn't fully reconstructed does. Its bare levels, the dipole and the work may therefore be far from a real surface's, and so may the line-up where the crystals hardly bond.", "r²SCAN all but closes ErAuSn's gap, so its edges are less sure.", "The joined cell has next to no gap in r²SCAN, so the offsets depend on how the states there are filled."]}, "run_times": ["structure search with the learned potential PET-MAD and D3 (132 atoms): 178 s on 16 vCPUs (Intel Xeon).", "r²SCAN+rVV10 potentials and edges of a bulk crystal in our DFT code, 2 runs (2 to 3 atoms): 6 to 11 s each on 16 vCPUs (AMD EPYC, Intel Xeon).", "HSE06 band edges of a bulk crystal in our DFT code (3 atoms): 78 s on 16 vCPUs (Intel Xeon).", "HSE06 band edges of a bulk crystal in our DFT code (2 atoms): 4 s on 16 vCPUs (AMD EPYC).", "r²SCAN+rVV10 relaxation of a slab in our DFT code, 3 runs (42 to 132 atoms): 161 to 1,306 s each on 16 vCPUs (Intel Xeon).", "r²SCAN+rVV10 single point of a slab in our DFT code, 3 runs (42 to 132 atoms): 57 to 327 s each on 16 vCPUs (Intel Xeon)."]}